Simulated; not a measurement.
{"series": "Adsorption of compounds of Hf on Si(100)-(2×1), with one H on each dimer atom", "what_changes": "the ligands", "about": "These values are gathered from the members' own records, and the series may have further members that aren't given here. A pair of members is compared in the methods that have both. The methods disagree on it if two put it in opposite orders, each by more than any stated margin, and it's otherwise too close to tell if one is within that margin. Signs are counted likewise. A percentage is null where the mean size is within the margin. Agreement between methods doesn't show that they're right.", "quantities": [{"quantity": "adsorption energy, in eV", "methods_and_checks": ["Plane-wave PAW DFT, with one adsorbate in a periodic slab's cell. A learned potential proposed the poses, r²SCAN+rVV10 relaxed the best, and the other functionals took its lowest structure, which they relaxed again on metals and left as it was elsewhere, so another form may be lower in them. Each value is for the lowest structure found in which the adsorbate stays whole, counted from the clean slab and the free adsorbate, and is negative for binding. A member that reacted in every start, or in effect in its lowest structure, is missing. Reactions weren't searched for and no barrier was calculated, so a member with no remark on a lower product may be only metastable too. Members can also differ in their cell, as each one's coverage shows, and unlike surfaces in their slab's thickness and in how fully they're ended."], "members": [{"member": "HfF4", "note": "0.8 per nm²; Hf partly bonded to the surface's H at 2.45 Å; its class is unchecked against measurements", "r²SCAN+rVV10": -0.61, "rev-vdW-DF2": -0.45, "RPBE-D3": -0.38, "HSE06-D3": -0.64, "ωB97M-V": -0.61}, {"member": "HfCl4", "note": "0.8 per nm²; Hf bonded to the surface's H at 2.32 Å; its class is unchecked against measurements", "r²SCAN+rVV10": -0.46, "rev-vdW-DF2": -0.43, "RPBE-D3": -0.43, "HSE06-D3": -0.69, "ωB97M-V": -0.58}, {"member": "HfBr4", "note": "0.8 per nm²; Hf partly bonded to the surface's H at 2.37 Å; its class is unchecked against measurements", "r²SCAN+rVV10": -0.46, "rev-vdW-DF2": -0.43, "RPBE-D3": -0.48, "HSE06-D3": -0.77, "ωB97M-V": -0.6}, {"member": "HfI4", "note": "0.8 per nm²; no bond to the surface; its class is unchecked against measurements", "r²SCAN+rVV10": -0.46, "rev-vdW-DF2": -0.47, "RPBE-D3": -0.53, "HSE06-D3": -0.85, "ωB97M-V": -0.63}, {"member": "Hf(OMe)4", "note": "0.8 per nm²; no bond to the surface; counted from the monomer, though its vapour can be largely dimers; its class is unchecked against measurements", "r²SCAN+rVV10": -0.49, "rev-vdW-DF2": -0.44, "RPBE-D3": -0.49, "HSE06-D3": -0.59, "ωB97M-V": -0.58}, {"member": "HfCp2Cl2", "note": "0.8 per nm²; no bond to the surface; its class is unchecked against measurements", "r²SCAN+rVV10": -0.56, "rev-vdW-DF2": -0.54, "RPBE-D3": -0.54, "HSE06-D3": -0.75, "ωB97M-V": -0.74}, {"member": "HfCp2Me2", "note": "0.8 per nm²; no bond to the surface; its class is unchecked against measurements", "r²SCAN+rVV10": -0.52, "rev-vdW-DF2": -0.5, "RPBE-D3": -0.5, "HSE06-D3": -0.68, "ωB97M-V": -0.68}, {"member": "Hf(OEt)4", "note": "0.4 per nm²; no bond to the surface; counted from the monomer, though its vapour can be largely dimers; its class is unchecked against measurements", "r²SCAN+rVV10": -0.65, "rev-vdW-DF2": -0.6, "RPBE-D3": -0.62, "HSE06-D3": -0.77, "ωB97M-V": -0.77}, {"member": "Hf(MeCp)2Me(OMe)", "note": "0.4 per nm²; no bond to the surface; its class is unchecked against measurements", "r²SCAN+rVV10": -0.63, "rev-vdW-DF2": -0.61, "RPBE-D3": -0.58, "HSE06-D3": -0.79, "ωB97M-V": -0.8}, {"member": "HfCp(NMe2)3", "note": "0.8 per nm²; no bond to the surface; its class is unchecked against measurements", "r²SCAN+rVV10": -0.65, "rev-vdW-DF2": -0.62, "RPBE-D3": -0.62, "HSE06-D3": -0.79, "ωB97M-V": -0.79}, {"member": "Hf(OiPr)4", "note": "0.4 per nm²; no bond to the surface; counted from the monomer, though its vapour can be largely dimers; its class is unchecked against measurements", "r²SCAN+rVV10": -0.75, "rev-vdW-DF2": -0.73, "RPBE-D3": -0.75, "HSE06-D3": -0.94, "ωB97M-V": -0.92}, {"member": "Hf(NEtMe)4", "note": "0.4 per nm²; no bond to the surface; its class is unchecked against measurements", "r²SCAN+rVV10": -0.71, "rev-vdW-DF2": -0.68, "RPBE-D3": -0.64, "HSE06-D3": -0.87, "ωB97M-V": -0.89}, {"member": "Hf(NEt2)4", "note": "0.4 per nm²; no bond to the surface; its class is unchecked against measurements", "r²SCAN+rVV10": -0.77, "rev-vdW-DF2": -0.77, "RPBE-D3": -0.76, "HSE06-D3": -0.98, "ωB97M-V": -0.98}], "agreement": {"margin": 0.05, "all methods": {"on_each_member's_sign": {"agree": 13, "disagree": 0}, "on_each_pair's_order": {"agree": 38, "disagree": 11, "too_close_to_tell": 29}}, "rev-vdW-DF2 against r²SCAN+rVV10": {"on_each_member's_sign": {"agree": 13, "disagree": 0}, "on_each_pair's_order": {"agree": 55, "disagree": 0, "too_close_to_tell": 23}, "mean_difference": 0.0346, "mean_absolute_difference_as_percent_of_the_mean_size": 6.1, "mean_absolute_difference_in_changes_between_members_as_percent_of_their_mean_size": 28.3}, "RPBE-D3 against r²SCAN+rVV10": {"on_each_member's_sign": {"agree": 13, "disagree": 0}, "on_each_pair's_order": {"agree": 48, "disagree": 4, "too_close_to_tell": 26}, "mean_difference": 0.0308, "mean_absolute_difference_as_percent_of_the_mean_size": 7.5, "mean_absolute_difference_in_changes_between_members_as_percent_of_their_mean_size": 50.6}, "HSE06-D3 against r²SCAN+rVV10": {"on_each_member's_sign": {"agree": 13, "disagree": 0}, "on_each_pair's_order": {"agree": 41, "disagree": 8, "too_close_to_tell": 29}, "mean_difference": -0.184, "mean_absolute_difference_as_percent_of_the_mean_size": 31.0, "mean_absolute_difference_in_changes_between_members_as_percent_of_their_mean_size": 77.1}, "ωB97M-V against r²SCAN+rVV10": {"on_each_member's_sign": {"agree": 13, "disagree": 0}, "on_each_pair's_order": {"agree": 53, "disagree": 1, "too_close_to_tell": 24}, "mean_difference": -0.142, "mean_absolute_difference_as_percent_of_the_mean_size": 24.0, "mean_absolute_difference_in_changes_between_members_as_percent_of_their_mean_size": 42.8}}}]}